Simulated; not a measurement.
{"series": "Paramagnetic pairs with P on a site of C in 4H-SiC, at the charge 0", "what_changes": "its partner (a small v is a vacancy)", "about": "These values are gathered from the members' own records, and the series may have further members that aren't given here. A pair of members is compared in the methods that have both. The methods disagree on it if two put it in opposite orders, each by more than any stated margin, and it's otherwise too close to tell if one is within that margin. Signs are counted likewise. A percentage is null where the mean size is within the margin. Agreement between methods doesn't show that they're right.", "quantities": [{"quantity": "the principal hyperfine coupling of ¹³C, for the shell and along the axis where it's largest in HSE06, in MHz", "methods_and_checks": ["These are calculated by DFT in VASP, in HSE06, a dielectric-dependent PBE0, r²SCAN and PBEsol, all at HSE06's static structure, with no spin–orbit coupling. Even in the hybrids, a small isotropic part can be off by tens of per cent or more for that reason, as each record's tests on radicals show. Each cell has one k-point. For the same spin density a coupling goes as 1/S. Against measured couplings, HSE06's median error in size was 7% for nuclei other than transition-metal guests' own, which passed our check, and 39% for those, which missed it: d³ and d⁵ ions were too small, and the d⁷ and d⁸ ions of Co, Ni and Cu too large."], "members": [{"member": "Be_Si, S = 1/2", "note": "on the hexagonal site of Si and the quasi-cubic site of C", "HSE06": 46.5, "DD-PBE0": 41.8, "r²SCAN": 48.6, "PBEsol": 32.6}, {"member": "Mg_Si, S = 1/2", "note": "on the quasi-cubic site of C and the quasi-cubic site of Si", "HSE06": 155.0, "DD-PBE0": 136.0, "r²SCAN": 181.0, "PBEsol": 97.3}, {"member": "O_i, S = 1/2", "note": "on the quasi-cubic site of C; its one k-point may be rough; never the lowest charge; its spin is spread widely. In PBEsol this coupling differs between the one k-point and a mesh by 38% of the larger.", "HSE06": 56.7, "DD-PBE0": 55.2, "r²SCAN": 60.0, "PBEsol": 50.6}, {"member": "Ti_Si, S = 1/2", "note": "on the quasi-cubic site of C and the quasi-cubic site of Si; the PAW file's error in its metal's a is large; perhaps not the lowest state. In PBEsol this coupling differs between the one k-point and a mesh by 17% of the larger.", "HSE06": 16.7, "DD-PBE0": 19.8, "r²SCAN": 22.9, "PBEsol": 28.9}, {"member": "V_Si, S = 1", "note": "on the quasi-cubic site of C and the quasi-cubic site of Si", "HSE06": -12.6, "DD-PBE0": -11.9, "r²SCAN": -10.5, "PBEsol": -10.7}, {"member": "v_C, S = 1/2", "note": "on the hexagonal site of C and the quasi-cubic site of C; never the lowest charge. In PBEsol this coupling differs between the one k-point and a mesh by 16% of the larger.", "HSE06": 48.6, "DD-PBE0": 46.3, "r²SCAN": 56.7, "PBEsol": 40.8}], "agreement": {"margin": 1.0, "all methods": {"on_each_member's_sign": {"agree": 6, "disagree": 0}, "on_each_pair's_order": {"agree": 15, "disagree": 0}}, "DD-PBE0 against HSE06": {"on_each_member's_sign": {"agree": 6, "disagree": 0}, "on_each_pair's_order": {"agree": 15, "disagree": 0}, "mean_difference": -3.95, "mean_absolute_difference_as_percent_of_the_mean_size": 9.3, "mean_absolute_difference_in_changes_between_members_as_percent_of_their_mean_size": 13.3}, "r²SCAN against HSE06": {"on_each_member's_sign": {"agree": 6, "disagree": 0}, "on_each_pair's_order": {"agree": 15, "disagree": 0}, "mean_difference": 7.97, "mean_absolute_difference_as_percent_of_the_mean_size": 14.2, "mean_absolute_difference_in_changes_between_members_as_percent_of_their_mean_size": 14.6}, "PBEsol against HSE06": {"on_each_member's_sign": {"agree": 6, "disagree": 0}, "on_each_pair's_order": {"agree": 15, "disagree": 0}, "mean_difference": -11.9, "mean_absolute_difference_as_percent_of_the_mean_size": 29.6, "mean_absolute_difference_in_changes_between_members_as_percent_of_their_mean_size": 41.5}}}, {"quantity": "the principal hyperfine coupling of ²⁹Si, for the shell and along the axis where it's largest in HSE06, in MHz", "methods_and_checks": ["These are calculated by DFT in VASP, in HSE06, a dielectric-dependent PBE0, r²SCAN and PBEsol, all at HSE06's static structure, with no spin–orbit coupling. Even in the hybrids, a small isotropic part can be off by tens of per cent or more for that reason, as each record's tests on radicals show. Each cell has one k-point. For the same spin density a coupling goes as 1/S. Against measured couplings, HSE06's median error in size was 7% for nuclei other than transition-metal guests' own, which passed our check, and 39% for those, which missed it: d³ and d⁵ ions were too small, and the d⁷ and d⁸ ions of Co, Ni and Cu too large."], "members": [{"member": "Be_Si, S = 1/2", "note": "on the hexagonal site of Si and the quasi-cubic site of C", "HSE06": -15.9, "DD-PBE0": -15.7, "r²SCAN": -15.0, "PBEsol": -16.1}, {"member": "Mg_Si, S = 1/2", "note": "on the quasi-cubic site of C and the quasi-cubic site of Si", "HSE06": 30.3, "DD-PBE0": 26.2, "r²SCAN": 27.7, "PBEsol": 17.5}, {"member": "O_i, S = 1/2", "note": "on the quasi-cubic site of C; its one k-point may be rough; never the lowest charge; its spin is spread widely. In PBEsol this coupling differs between the one k-point and a mesh by 20% of the larger.", "HSE06": -141.0, "DD-PBE0": -131.0, "r²SCAN": -158.0, "PBEsol": -111.0}, {"member": "Ti_Si, S = 1/2", "note": "on the quasi-cubic site of C and the quasi-cubic site of Si; the PAW file's error in its metal's a is large; perhaps not the lowest state", "HSE06": -23.6, "DD-PBE0": -25.5, "r²SCAN": -28.4, "PBEsol": -25.2}, {"member": "V_Si, S = 1", "note": "on the quasi-cubic site of C and the quasi-cubic site of Si", "HSE06": -16.4, "DD-PBE0": -17.2, "r²SCAN": -17.0, "PBEsol": -19.5}, {"member": "v_C, S = 1/2", "note": "on the hexagonal site of C and the quasi-cubic site of C; never the lowest charge", "HSE06": -326.0, "DD-PBE0": -309.0, "r²SCAN": -343.0, "PBEsol": -277.0}], "agreement": {"margin": 1.0, "all methods": {"on_each_member's_sign": {"agree": 6, "disagree": 0}, "on_each_pair's_order": {"agree": 14, "disagree": 0, "too_close_to_tell": 1}}, "DD-PBE0 against HSE06": {"on_each_member's_sign": {"agree": 6, "disagree": 0}, "on_each_pair's_order": {"agree": 14, "disagree": 0, "too_close_to_tell": 1}, "mean_difference": 3.4, "mean_absolute_difference_as_percent_of_the_mean_size": 6.1, "mean_absolute_difference_in_changes_between_members_as_percent_of_their_mean_size": 6.6}, "r²SCAN against HSE06": {"on_each_member's_sign": {"agree": 6, "disagree": 0}, "on_each_pair's_order": {"agree": 14, "disagree": 0, "too_close_to_tell": 1}, "mean_difference": -6.85, "mean_absolute_difference_as_percent_of_the_mean_size": 7.8, "mean_absolute_difference_in_changes_between_members_as_percent_of_their_mean_size": 6.5}, "PBEsol against HSE06": {"on_each_member's_sign": {"agree": 6, "disagree": 0}, "on_each_pair's_order": {"agree": 14, "disagree": 0, "too_close_to_tell": 1}, "mean_difference": 10.2, "mean_absolute_difference_as_percent_of_the_mean_size": 17.5, "mean_absolute_difference_in_changes_between_members_as_percent_of_their_mean_size": 18.9}}}]}